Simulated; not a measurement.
{"series": "Selective deposition: MoO₂Cl₂ [dichlorodioxomolybdenum] on a layer of each inhibitor on bare Ru(10-10)", "what_changes": "the inhibitor", "about": "These values are gathered from the members' own records, and the series may have further members that aren't given here. A pair of members is compared in the methods that have both. The methods disagree on it if two put it in opposite orders, each by more than any stated margin, and it's otherwise too close to tell if one is within that margin. Signs are counted likewise. A percentage is null where the mean size is within the margin. Agreement between methods doesn't show that they're right.", "quantities": [{"quantity": "the whole precursor's adsorption energy on the full layer, in eV", "methods_and_checks": ["Plane-wave PAW DFT on slabs in the DFT code. Learned potentials proposed the structures, r²SCAN+rVV10 converged them, and any other method is a single point on those. Energies have no zero-point terms. Each member has the fastest of its searched reactions, by transition-state theory at 250 °C and 10 Pa, so the sort can change along the series. A product can fall back until its by-product leaves, or until a further step uses it up, which is assumed to take a second. An H atom that splits off an arriving molecule on a metal is assumed not to return. The layer is one packing in a small periodic cell, on an ideal slab, and a missing molecule repeats in every cell. A real layer has a range of gaps, and boundaries and dirt, and can spread aside to make room. A co-reactant can also change it, as by hydrolysing a silane's remaining ligands. So these numbers don't say whether a real film grows. No barrier in a layer has been checked against a measurement. Forty cases on layers were searched again, from another seed and with twice the effort. In r²SCAN+rVV10, 76 bound states moved by 0.06 eV on average (5% of the binding), and three were lower by 0.2 to 0.9 eV. 126 reactions' tops moved by 0.15 eV (13% of their mean distance from the gas's level): 12 were lower by 0.2 to 1.3 eV, and 14 higher by 0.2 to 1.0. So the fastest rate at 250 °C moved over a hundredfold on 17 of 75 faces. Both searches share their potentials and their rules for sites, and can miss the same path. These are calculated steps on ideal slabs, and no forecast of whether or where a film grows, even where the methods agree. A rule that we built on such steps called 22 of 50 published cases of selective deposition rightly (44%), where always saying “no selectivity” gets 25."], "members": [{"member": "BuSH [butanethiol]", "r²SCAN+rVV10": -0.48, "rev-vdW-DF2": -0.41, "optB88-vdW": -0.52}, {"member": "SiMe₃(NMe₂) [(dimethylamino)trimethylsilane]", "r²SCAN+rVV10": -3.83, "rev-vdW-DF2": -3.4, "optB88-vdW": -3.46}, {"member": "aniline", "r²SCAN+rVV10": -1.12, "rev-vdW-DF2": -1.0, "optB88-vdW": -1.38}], "agreement": {"margin": 0.1, "all methods": {"on_each_member's_sign": {"agree": 3, "disagree": 0}, "on_each_pair's_order": {"agree": 3, "disagree": 0}}, "rev-vdW-DF2 against r²SCAN+rVV10": {"on_each_member's_sign": {"agree": 3, "disagree": 0}, "on_each_pair's_order": {"agree": 3, "disagree": 0}, "mean_difference": 0.207, "mean_absolute_difference_as_percent_of_the_mean_size": 11.4, "mean_absolute_difference_in_changes_between_members_as_percent_of_their_mean_size": 10.7}, "optB88-vdW against r²SCAN+rVV10": {"on_each_member's_sign": {"agree": 3, "disagree": 0}, "on_each_pair's_order": {"agree": 3, "disagree": 0}, "mean_difference": 0.0233, "mean_absolute_difference_as_percent_of_the_mean_size": 12.3, "mean_absolute_difference_in_changes_between_members_as_percent_of_their_mean_size": 18.8}}}, {"quantity": "the energy of the fastest reaction's top on the full layer, from the reactants, in eV"}, {"quantity": "the whole precursor's adsorption energy on the layer with one molecule missing, in eV", "methods_and_checks": ["Plane-wave PAW DFT on slabs in the DFT code. Learned potentials proposed the structures, r²SCAN+rVV10 converged them, and any other method is a single point on those. Energies have no zero-point terms. Each member has the fastest of its searched reactions, by transition-state theory at 250 °C and 10 Pa, so the sort can change along the series. A product can fall back until its by-product leaves, or until a further step uses it up, which is assumed to take a second. An H atom that splits off an arriving molecule on a metal is assumed not to return. The layer is one packing in a small periodic cell, on an ideal slab, and a missing molecule repeats in every cell. A real layer has a range of gaps, and boundaries and dirt, and can spread aside to make room. A co-reactant can also change it, as by hydrolysing a silane's remaining ligands. So these numbers don't say whether a real film grows. No barrier in a layer has been checked against a measurement. Forty cases on layers were searched again, from another seed and with twice the effort. In r²SCAN+rVV10, 76 bound states moved by 0.06 eV on average (5% of the binding), and three were lower by 0.2 to 0.9 eV. 126 reactions' tops moved by 0.15 eV (13% of their mean distance from the gas's level): 12 were lower by 0.2 to 1.3 eV, and 14 higher by 0.2 to 1.0. So the fastest rate at 250 °C moved over a hundredfold on 17 of 75 faces. Both searches share their potentials and their rules for sites, and can miss the same path. These are calculated steps on ideal slabs, and no forecast of whether or where a film grows, even where the methods agree. A rule that we built on such steps called 22 of 50 published cases of selective deposition rightly (44%), where always saying “no selectivity” gets 25."], "members": [{"member": "BuSH [butanethiol]", "note": "It binds more strongly beyond a barrier to its entry.", "r²SCAN+rVV10": -0.72, "rev-vdW-DF2": -0.63, "optB88-vdW": -0.81}, {"member": "SiMe₃(NMe₂) [(dimethylamino)trimethylsilane]", "r²SCAN+rVV10": -4.07, "rev-vdW-DF2": -3.65, "optB88-vdW": -3.66}, {"member": "aniline", "r²SCAN+rVV10": -2.57, "rev-vdW-DF2": -2.11, "optB88-vdW": -2.19}], "agreement": {"margin": 0.1, "all methods": {"on_each_member's_sign": {"agree": 3, "disagree": 0}, "on_each_pair's_order": {"agree": 3, "disagree": 0}}, "rev-vdW-DF2 against r²SCAN+rVV10": {"on_each_member's_sign": {"agree": 3, "disagree": 0}, "on_each_pair's_order": {"agree": 3, "disagree": 0}, "mean_difference": 0.323, "mean_absolute_difference_as_percent_of_the_mean_size": 13.2, "mean_absolute_difference_in_changes_between_members_as_percent_of_their_mean_size": 11.0}, "optB88-vdW against r²SCAN+rVV10": {"on_each_member's_sign": {"agree": 3, "disagree": 0}, "on_each_pair's_order": {"agree": 3, "disagree": 0}, "mean_difference": 0.233, "mean_absolute_difference_as_percent_of_the_mean_size": 12.0, "mean_absolute_difference_in_changes_between_members_as_percent_of_their_mean_size": 14.9}}}, {"quantity": "the energy of the fastest reaction's top on the layer with one molecule missing, from the reactants, in eV"}]}